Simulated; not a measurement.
{"property": "nucleation of a metal on a surface: a small cluster, flat against heaped", "metal": "Cu", "atoms": 6, "substrate": "Ru(0001), with a full layer of H in fcc hollows", "series": ["Cu clusters on Ru(0001), with a full layer of H in fcc hollows, by the number of atoms", "Clusters of 6 atoms on Ru(0001), with a full layer of H in fcc hollows, by the metal", "Clusters of 6 Cu atoms, by the substrate"], "slab": "The slab was cut from the bulk crystal, with 4 atomic layers. The lowest 2 are held at the bulk's places. Its cell has 80 atoms.", "method": "Plane-wave PAW DFT, with a dipole correction, a 3×3 k-mesh and 0.15 eV of Gaussian smearing, from which the energies are extrapolated to none. r²SCAN+rVV10 (cutoff 510 eV) chose the structures. RPBE (510 eV) and PBEsol (510 eV) relaxed those again wherever they give a value, with no wider search. All are on r²SCAN+rVV10's lattice. In the DFT code each final energy had a search for lower electronic states with collinear spins, which doesn't try every magnetic order. There is no spin–orbit, zero-point or thermal term, and no vibrations were calculated. The free atom is in each method's lowest state, which needn't be the real atom's.", "search": "The learned potentials PET-MAD-S v1.6.0 and PET-OMat-S v1.0.0 (with D3) and a third one relaxed 490 random, grown and altered starts, and any that split or came within 4.3 Å of its periodic image was dropped. r²SCAN+rVV10 at 450 eV on a 2×2 k-mesh shifted off Γ began to relax 25 of their low structures, and went on with 4, of which 3 had the full settings. A potential also chose some of the relaxations' steps, but every structure here ends on DFT's own forces (at most 0.06 eV/Å, or 0.08 in the other relaxed methods).", "definitions": "A cluster is heaped if an atom sits on top of others, or stands over 1.2 Å above one and clearly further from the slab, so an upright one counts. Any other is called flat, and can be tilted, puckered or even three-dimensional. Either may be a saddle. One under which a bond of the slab has parted counts apart, as reacted. Reactions, alloying and defects weren't searched for. But for their difference, the energies are of the lower of flat and heaped, and a positive binding is a gain.", "known_errors": "This method missed our own marks against measurements. In r²SCAN+rVV10, dimers' binding on metals had a median error of 47% (0.09 eV; always guessing the measured median gives 34%), too strong in 6 of 14, with the right sign in 10 of 11 changes over 0.1 eV. Lone atoms' binding, nearly all on metals, had a median error of 26% (0.53 eV; always guessing the measured median gives 15%), too strong in 21 of 26, with the right sign in 48 of 62 changes over 0.1 eV. Whether the flat cluster of six is the lower gave the observed wetting in 50 of 59 pairs, and wrongly said 'wets' in 9 and 'does not wet' in 0, while guessing that metals alone are wetted gets 50. No nitride, silica or passivated face was among these. A search of twice the effort from another seed, on 25 random pairs of this sort, ended over 0.1 eV lower for 8 of 129 structures and as much higher for 1 (by at most 1.2 eV, or 11% of that one's binding against free atoms). It found 6 forms that the first hadn't, and missed 3. With a denser mesh (and a metal one layer thicker) or a wider sheet, the binding per atom of 12 clusters of four against free atoms moved by at most 0.09 eV (2%). Heaped less flat moved by at most 0.11 eV (10% of its mean size), but for one case whose new search missed the lowest heap, by 2.0 eV.", "doubts": ["Some of these results are doubtful; see the notes after them."], "energies_eV": {"heaped less flat, for the whole cluster (positive if flat is lower)": {"r²SCAN+rVV10": 0.05, "RPBE": -0.18, "PBEsol": 0.08}, "binding per atom, against lone adatoms": {"r²SCAN+rVV10": 0.5, "RPBE": 0.46, "PBEsol": 0.5}, "binding of the last atom, against a lone adatom": {"r²SCAN+rVV10": 0.66, "RPBE": 0.57, "PBEsol": 0.66}, "energy per atom over the bulk metal": {"r²SCAN+rVV10": 0.82, "RPBE": 0.7, "PBEsol": 0.76}, "binding per atom, against free atoms": {"r²SCAN+rVV10": 3.31, "RPBE": 2.34, "PBEsol": 3.32}, "binding against two clusters, of 4 and 2 atoms": {"r²SCAN+rVV10": 0.96, "RPBE": 0.68, "PBEsol": 0.96}, "binding against two clusters, of 3 and 3 atoms": {"r²SCAN+rVV10": 0.38, "RPBE": 0.5, "PBEsol": 0.37}}, "agreement_on_the_sign": {"heaped less flat, for the whole cluster (positive if flat is lower)": "the methods disagree", "binding per atom, against lone adatoms": "all 3 methods agree"}, "structures_in_r²SCAN+rVV10": {"surface_cell_ang": [[10.79, 0.0], [-5.39, 9.34]], "flat": {"shape": "planar", "raised_atoms": 0, "distances_between_neighbours_ang": [2.48, 2.48, 2.48, 2.48, 2.48, 2.48, 2.5, 2.5, 2.5], "each_atom's_nearest_in_the_slab_ang": ["H 1.92, H 1.92, H 1.93, Ru 2.68, Ru 2.72, Ru 2.72", "H 1.92, H 1.93, H 1.94, Ru 2.68, Ru 2.72, Ru 2.72", "H 1.92, H 1.93, H 1.94, Ru 2.68, Ru 2.72, Ru 2.72", "H 1.88, H 1.89, H 1.90, Ru 2.52, Ru 2.65, Ru 2.65", "H 1.88, H 1.89, H 1.90, Ru 2.52, Ru 2.65, Ru 2.65", "H 1.89, H 1.89, H 1.92, Ru 2.52, Ru 2.65, Ru 2.65"], "heights_over_the_clean_slab's_highest_atom_but_H_ang": [2.16, 2.16, 2.16, 2.06, 2.06, 2.06], "largest_move_of_a_slab_atom_but_H_ang": 0.1, "bader_charge_e": 1.09, "atoms'_Hirshfeld_moments_muB": [0.0, 0.0, 0.0, 0.0, 0.0, 0.0], "moment_of_the_cell_muB": 0.0, "work_function_eV": 4.48, "binding_within_the_cluster_lifted_off_and_frozen_eV": 11.8, "binding_of_that_frozen_cluster_to_the_slab_eV": 8.08, "distance_to_its_periodic_image_ang": 5.8, "atoms_from_its_middle_ang": ["Cu 1.25 -0.72 0.05", "Cu -1.25 -0.72 0.05", "Cu 0.00 1.44 0.05", "Cu 2.48 1.43 -0.05", "Cu 0.00 -2.86 -0.05", "Cu -2.48 1.43 -0.05"], "nearest_slab_atoms_ang": ["H 1.68 -2.41 -0.76", "H 2.93 -0.25 -0.76", "H -1.69 -2.42 -0.76", "H 1.25 2.68 -0.76", "H -2.94 -0.26 -0.76", "H -1.25 2.68 -0.76", "H 0.00 -4.55 -0.92", "H 3.94 2.28 -0.92", "H -3.95 2.28 -0.93", "H 0.00 0.00 -1.22", "Ru 1.35 0.78 -2.21", "Ru 0.00 -1.56 -2.21", "Ru -1.35 0.78 -2.21", "Ru -1.34 -3.88 -2.09", "Ru 2.69 3.11 -2.09", "Ru -4.03 0.78 -2.09", "Ru -2.69 3.11 -2.09", "Ru 1.35 -3.88 -2.09", "Ru 4.04 0.78 -2.09", "Ru -2.70 -1.56 -2.04", "Ru 0.00 3.12 -2.04", "Ru 2.70 -1.56 -2.05", "H 5.39 0.04 -1.09", "H -2.66 -4.69 -1.09", "H 2.66 -4.69 -1.09"]}, "heaped": {"shape": "three-dimensional", "raised_atoms": 1, "distances_between_neighbours_ang": [2.3, 2.37, 2.38, 2.44, 2.44, 2.48, 2.48, 2.58, 2.58, 2.61], "each_atom's_nearest_in_the_slab_ang": ["H 1.88, H 1.91, H 1.93, Ru 2.66, Ru 2.66, Ru 2.69", "H 3.04", "H 1.88, H 1.89, H 1.97, Ru 2.59, Ru 2.72, Ru 2.72", "H 1.88, H 1.92, H 1.92, Ru 2.55, Ru 2.63, Ru 2.65", "H 1.88, H 1.91, H 1.94, Ru 2.66, Ru 2.66, Ru 2.69", "H 1.88, H 1.92, H 1.92, Ru 2.55, Ru 2.63, Ru 2.65"], "heights_over_the_clean_slab's_highest_atom_but_H_ang": [2.13, 3.94, 2.11, 2.06, 2.13, 2.06], "largest_move_of_a_slab_atom_but_H_ang": 0.12, "bader_charge_e": 1.02, "atoms'_Hirshfeld_moments_muB": [0.0, 0.0, 0.0, 0.0, 0.0, 0.0], "moment_of_the_cell_muB": 0.0, "work_function_eV": 4.08, "binding_within_the_cluster_lifted_off_and_frozen_eV": 11.32, "binding_of_that_frozen_cluster_to_the_slab_eV": 8.51, "distance_to_its_periodic_image_ang": 5.8, "atoms_from_its_middle_ang": ["Cu -1.71 -0.52 -0.28", "Cu -0.35 0.20 1.53", "Cu 0.87 -0.50 -0.29", "Cu -0.44 -2.60 -0.34", "Cu -0.40 1.74 -0.28", "Cu 2.03 1.69 -0.34"], "nearest_slab_atoms_ang": ["H 1.24 -2.19 -1.05", "H 2.52 0.02 -1.05", "H -3.13 0.23 -1.25", "H -1.77 2.60 -1.25", "H -0.47 0.27 -1.50", "H 0.84 2.99 -1.08", "H 3.50 2.56 -1.23", "H -2.17 -2.22 -1.07", "H -0.46 -4.31 -1.23", "Ru 0.89 1.04 -2.53", "Ru -0.46 -1.29 -2.53", "Ru 2.23 -1.29 -2.35", "Ru 3.57 1.05 -2.38", "Ru 0.88 -3.62 -2.38", "Ru 2.22 3.37 -2.38", "Ru -1.81 -3.61 -2.38", "Ru -3.17 -1.29 -2.36", "Ru -1.86 1.07 -2.40", "Ru -0.47 3.39 -2.36", "H 3.58 -2.07 -1.38", "H -4.51 -2.04 -1.35", "H -0.49 4.93 -1.35", "H 4.92 0.29 -1.38", "H 2.21 -4.41 -1.38"]}}, "lone_adatom": {"binding_against_the_free_atom_eV": {"r²SCAN+rVV10": 2.81, "RPBE": 1.89, "PBEsol": 2.82}, "in_r²SCAN+rVV10": {"each_atom's_nearest_in_the_slab_ang": ["H 1.83, H 1.84, H 1.84, Ru 2.55, Ru 2.55, Ru 2.55"], "heights_over_the_clean_slab's_highest_atom_but_H_ang": [1.99], "largest_move_of_a_slab_atom_but_H_ang": 0.03, "bader_charge_e": 0.36, "atoms'_Hirshfeld_moments_muB": [0.0], "moment_of_the_cell_muB": 0.0, "work_function_eV": 4.5}}, "free_atom's_unpaired_electrons": {"r²SCAN+rVV10": 1.0, "RPBE": 1.0, "PBEsol": 1.0}, "bulk_metal_cohesive_energy_eV": {"r²SCAN+rVV10": 4.14, "RPBE": 3.04, "PBEsol": 4.08}, "clean_slab_in_r²SCAN+rVV10": {"work_function_eV": 5.06}, "other_runs": "Those of the lone adatom, the clean slab and the other references are in this pair's record of two atoms, and each smaller cluster's in its own.", "notes_on_the_results": {"doubts": ["With 2 and 4 Cu a reacted structure lies lower in r²SCAN+rVV10, so the intact ones that the energies use are only metastable."]}, "run_times": ["relaxations with a learned potential, and not DFT, 5 runs (86 atoms): 1 to 20 s each on one shared H100.", "search for a cluster's structures on the learned potential PET-MAD-S v1.6.0 (86 atoms): 628 s on 8 vCPUs (AMD EPYC).", "search for a cluster's structures on the learned potential PET-OMat-S v1.0.0 (86 atoms): 481 s on 8 vCPUs (AMD EPYC).", "r²SCAN+rVV10 points of a first look at a cluster, in the DFT code, 12 runs (86 atoms): 78 to 251 s each on 8 vCPUs (AMD EPYC, Intel Xeon).", "r²SCAN+rVV10 points of a first look at a cluster (first steps chosen on PET-MAD-S v1.6.0, corrected to them), in the DFT code, 7 runs (86 atoms): 92 to 205 s each on 8 vCPUs (AMD EPYC, Intel Xeon).", "r²SCAN+rVV10 points of a first look at a cluster (first steps chosen on PET-OMat-S v1.0.0, corrected to them), in the DFT code, 6 runs (86 atoms): 72 to 179 s each on 8 vCPUs (AMD EPYC, Intel Xeon).", "r²SCAN+rVV10 points that relax a cluster, with the search for lower states (first steps chosen on PET-OMat-S v1.0.0, corrected to them), in the DFT code, 2 runs (86 atoms): 850 to 1,010 s each on 16 vCPUs (AMD EPYC, Intel Xeon).", "r²SCAN+rVV10 points that relax a cluster, with the search for lower states (first steps chosen on PET-MAD-S v1.6.0, corrected to them), in the DFT code (86 atoms): 2,250 s on 16 vCPUs (Intel Xeon).", "RPBE points that relax a cluster, with the search for lower states (first steps chosen on PET-OMat-S v1.0.0, corrected to them), in the DFT code, 2 runs (86 atoms): 419 to 527 s each on 16 vCPUs (AMD EPYC, Intel Xeon).", "PBEsol points that relax a cluster, with the search for lower states (first steps chosen on PET-OMat-S v1.0.0, corrected to them), in the DFT code, 2 runs (86 atoms): 358 to 452 s each on 16 vCPUs (AMD EPYC, Intel Xeon).", "r²SCAN+rVV10 single points of a cluster lifted off its slab, with the search for lower states, in the DFT code, 2 runs (6 atoms): 121 to 134 s each on 8 vCPUs (Intel Xeon)."]}